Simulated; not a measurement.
{"series": "Selective deposition: Mo(cht)(CO)₃ [tricarbonyl(cycloheptatriene)molybdenum] on a layer of each inhibitor on amorphous SiO₂ with 4.1 OH per nm²", "what_changes": "the inhibitor", "about": "These values are gathered from the members' own records, and the series may have further members that aren't given here. A pair of members is compared in the methods that have both. The methods disagree on it if two put it in opposite orders, each by more than any stated margin, and it's otherwise too close to tell if one is within that margin. Signs are counted likewise. A percentage is null where the mean size is within the margin. Agreement between methods doesn't show that they're right.", "quantities": [{"quantity": "the whole precursor's adsorption energy on the full layer, in eV", "methods_and_checks": ["Plane-wave PAW DFT on slabs in the DFT code. Learned potentials proposed the structures, r²SCAN+rVV10 converged them, and any other method is a single point on those. Energies have no zero-point terms. Each member has the fastest of its searched reactions, by transition-state theory at 250 °C and 10 Pa, so the sort can change along the series. A product can fall back until its by-product leaves, or until a further step uses it up, which is assumed to take a second. An H atom that splits off an arriving molecule on a metal is assumed not to return. The layer is one packing in a small periodic cell, on an ideal slab, and a missing molecule repeats in every cell. A real layer has a range of gaps, and boundaries and dirt, and can spread aside to make room. A co-reactant can also change it, as by hydrolysing a silane's remaining ligands. So these numbers don't say whether a real film grows. No barrier in a layer has been checked against a measurement. Forty cases on layers were searched again, from another seed and with twice the effort. In r²SCAN+rVV10, 76 bound states moved by 0.06 eV on average (5% of the binding), and three were lower by 0.2 to 0.9 eV. 126 reactions' tops moved by 0.15 eV (13% of their mean distance from the gas's level): 12 were lower by 0.2 to 1.3 eV, and 14 higher by 0.2 to 1.0. So the fastest rate at 250 °C moved over a hundredfold on 17 of 75 faces. Both searches share their potentials and their rules for sites, and can miss the same path. These are calculated steps on ideal slabs, and no forecast of whether or where a film grows, even where the methods agree. A rule that we built on such steps called 22 of 50 published cases of selective deposition rightly (44%), where always saying “no selectivity” gets 25."], "members": [{"member": "AcOH [acetic acid]", "r²SCAN+rVV10": -0.75, "rev-vdW-DF2": -0.64, "optB88-vdW": -0.95, "HSE06-D3(BJ)": -0.78, "ωB97M-V": -0.81}, {"member": "BuPO₃H₂ [butylphosphonic acid]", "r²SCAN+rVV10": -0.76, "rev-vdW-DF2": -0.68, "optB88-vdW": -0.98, "HSE06-D3(BJ)": -0.78, "ωB97M-V": -0.82}]}, {"quantity": "the energy of the fastest reaction's top on the full layer, from the reactants, in eV"}, {"quantity": "the whole precursor's adsorption energy on the layer with one molecule missing, in eV", "methods_and_checks": ["Plane-wave PAW DFT on slabs in the DFT code. Learned potentials proposed the structures, r²SCAN+rVV10 converged them, and any other method is a single point on those. Energies have no zero-point terms. Each member has the fastest of its searched reactions, by transition-state theory at 250 °C and 10 Pa, so the sort can change along the series. A product can fall back until its by-product leaves, or until a further step uses it up, which is assumed to take a second. An H atom that splits off an arriving molecule on a metal is assumed not to return. The layer is one packing in a small periodic cell, on an ideal slab, and a missing molecule repeats in every cell. A real layer has a range of gaps, and boundaries and dirt, and can spread aside to make room. A co-reactant can also change it, as by hydrolysing a silane's remaining ligands. So these numbers don't say whether a real film grows. No barrier in a layer has been checked against a measurement. Forty cases on layers were searched again, from another seed and with twice the effort. In r²SCAN+rVV10, 76 bound states moved by 0.06 eV on average (5% of the binding), and three were lower by 0.2 to 0.9 eV. 126 reactions' tops moved by 0.15 eV (13% of their mean distance from the gas's level): 12 were lower by 0.2 to 1.3 eV, and 14 higher by 0.2 to 1.0. So the fastest rate at 250 °C moved over a hundredfold on 17 of 75 faces. Both searches share their potentials and their rules for sites, and can miss the same path. These are calculated steps on ideal slabs, and no forecast of whether or where a film grows, even where the methods agree. A rule that we built on such steps called 22 of 50 published cases of selective deposition rightly (44%), where always saying “no selectivity” gets 25."], "members": [{"member": "AcOH [acetic acid]", "r²SCAN+rVV10": -0.78, "rev-vdW-DF2": -0.69, "optB88-vdW": -1.0, "HSE06-D3(BJ)": -0.85, "ωB97M-V": -0.83}, {"member": "BuPO₃H₂ [butylphosphonic acid]", "r²SCAN+rVV10": -0.64, "rev-vdW-DF2": -0.58, "optB88-vdW": -1.03, "HSE06-D3(BJ)": -0.71, "ωB97M-V": -0.78}]}, {"quantity": "the energy of the fastest reaction's top on the layer with one molecule missing, from the reactants, in eV"}]}